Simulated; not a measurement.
{"material": "Pnnm FeP₂(101) on Fm-3m LiCl(100)", "family": "junctions of semiconductors and insulators", "design": {"substrate": "LiCl", "film": "FeP2", "fit": 1}, "method": "One abrupt interface between two stoichiometric slabs in vacuum, at 0 K, with the film strained to the substrate. Indices are on the axes of each space group's standard setting. Each crystal was relaxed beforehand in r²SCAN+rVV10 in VASP. The learned potential PET-MAD ranked its faces and endings, and with D3 chose the arrangement, and but for magnetic metals and some other magnets set the film's thinning and inner displacements and each slab's far face, which DFT holds as they are. r²SCAN+rVV10 in our DFT code (PAW, 480 eV, dipole correction) relaxed up to 6 Å on each side of the interface, and the same atoms of each slab alone, for up to three pairs of endings. The values are those of the pair with the highest work of separation less the cost of its two cuts, which is the potential's less what the bare slabs gain in DFT. Band edges are those of the unstrained bulk crystals in HSE06, plus any spin–orbit shift from r²SCAN in VASP, lined up by the atoms' potentials in each slab's middle, and followed to the interface along any field there.", "check_against_measurements": {"summary": "The valence offsets were compared with published measurements on 103 pairs, whatever face was measured, and the conduction offsets on 40, many of them derived from measured gaps. They were 0.91 and 0.93 eV off (root mean square). Half of the valence offsets were within 0.38 eV, but 19 missed by over 1 eV, and the worst by 3.9 eV. Sorted afterwards, those with a face that is said to be made neutral by a partly filled plane, or with a warning of a field, did no better than predicting no change, and those with a gap of over 6 eV were about 1.2 eV off. The work and the dipole are unchecked. About a fifth of the library was added after this comparison: most of its magnets, ordered alloys and semimetals, every crystal of over 24 atoms, and those with Pr, Nd or a noble gas.", "properties": {"valence offset": {"bar": "missed, with a mean error in a change of 0.92 eV, against a bar of 0.35 and 1.76 for predicting no change", "least_change_taken_as_resolved": "0.95 eV"}, "conduction offset": {"bar": "missed, with a mean error in a change of 0.70 eV, against a bar of 0.35 and 1.42 for predicting no change", "least_change_taken_as_resolved": "0.95 eV"}}}, "known_limit": "Our DFT code often warns that a k-mesh, which is shifted off Γ, lacks the crystal's symmetry. For 107 bulk crystals with that warning, the HSE06 gaps were within 0.1 eV of VASP's. Its effect on the slabs is untested.", "warnings": ["Nothing tests how far the two crystals would react in time, or whether this interface could be grown. Other faces, endings or oxygen contents can give very different values."], "caution": "Some of these results are doubtful; see the notes after them.", "substrate": {"formula": "LiCl", "space_group": "Fm-3m", "lattice_lengths_A": [5.083, 5.083, 5.083], "face": "(100)", "cells_in_the_ending": 1, "outer_planes_before_relaxing": "LiCl, LiCl at 2.5 Å", "on_the_relaxed_bare_face": "each element's outermost atom lies at a depth of 0.0 Å for Cl and 0.2 Å for Li", "hse06_gap_eV": 7.89, "r2scan_rvv10_gap_without_spin_orbit_coupling_eV": 7.33, "spin_orbit_coupling_included": false, "bare_ionisation_energy_eV": 7.85, "bare_electron_affinity_eV": -0.04}, "film": {"formula": "FeP2", "space_group": "Pnnm", "lattice_lengths_A": [4.918, 5.621, 2.711], "face": "(101)", "cells_in_the_ending": 1, "outer_planes_before_relaxing": "P₂, Fe₂ at 0.4 Å, P₂ at 0.8 Å, P₂ at 2.4 Å", "on_the_relaxed_bare_face": "each element's outermost atom lies at a depth of 0.0 Å for P and 0.3 Å for Fe", "note": "The lattice lengths are the unstrained crystal's, and the bare levels the strained film's.", "hse06_gap_eV": 1.61, "r2scan_rvv10_gap_without_spin_orbit_coupling_eV": 0.68, "spin_orbit_coupling_included": false, "bare_ionisation_energy_eV": 5.79, "bare_electron_affinity_eV": 4.18}, "fit": "2 cells of FeP₂(101) on 5 of LiCl(100), with [1-1-1] along [01-3], in 64.6 Å² and 200 atoms; the film is strained by +1.2% and +1.1% in the plane and −0.2% along its normal", "values": {"valence_offset_eV": 3.05, "conduction_offset_eV": -3.23, "work_of_separation_J_per_m2": 0.33, "shortest_distance_across_A": 2.52, "interface_dipole_eV": 0.99, "alignment": "straddling (type I), with the lower conduction edge in FeP₂ and the higher valence edge in FeP₂"}, "standard_errors": {}, "definitions": {"valence_offset_eV": "The film's valence edge less the substrate's.", "conduction_offset_eV": "The film's conduction edge less the substrate's.", "work_of_separation_J_per_m2": "The energy to part the interface into two relaxed slabs, with the film still strained.", "shortest_distance_across_A": "The shortest distance between an atom of the substrate and one of the film.", "interface_dipole_eV": "How far joining raises the film's levels against the substrate's, from where a common vacuum level puts them."}, "search": ["the learned potential PET-MAD, with D3's dispersion, relaxed 32 placings, and has a work of separation of 0.41 J/m² for this one", "LiCl ends, before relaxing and in one cell of its face, in LiCl, LiCl at 2.5 Å", "FeP₂ ends, before relaxing and in one cell of its face, in P₂, Fe₂ at 0.4 Å, P₂ at 0.8 Å, P₂ at 2.4 Å"], "other_endings": [], "bonding": "shortest distance across 2.52 Å (Fe–Cl, the film's atom first); contacts within 1.17 times their covalent radii and 0.7 Å of both atoms' shortest: Fe–Cl 1.5 per nm² at 2.52 Å", "structure": {"cell_A": [[3.594, 7.188, 0.0], [-7.188, 3.594, 0.0], [0.0, 0.0, 56.0]], "symbols": "Li Cl Li Cl Li Cl Li Cl Li Cl Li Cl Li Cl Li Cl Li Cl Li Cl Li Cl Li Cl Li Cl Li Cl Li Cl Li Cl Li Cl Li Cl Li Cl Li Cl Li Cl Li Cl Li Cl Li Cl Li Cl Li Cl Li Cl Li Cl Li Cl Li Cl Li Cl Li Cl Li Cl Li Cl Li Cl Li Cl Li Cl Li Cl Li Cl Li Cl P P Fe Fe P P P P Fe Fe P P P P Fe Fe P P P P Fe Fe P P P P Fe Fe P P P P Fe Fe P P P P Fe Fe P P P P Fe Fe P P P P Fe Fe P P P P Fe Fe P P P P Fe Fe P P P P Fe Fe P P P P Fe Fe P P P P Fe Fe P P P P Fe Fe P P P P Fe Fe P P P P Fe Fe P P P P Fe Fe P P P P Fe Fe P P P P Fe Fe P P", "substrate_atoms": 80, "positions_from_the_learned_potential_A": [[-1.79, 5.39, 6.94], [-3.59, 3.59, 6.76], [-3.58, 3.6, 9.3], [-1.8, 5.39, 9.37], [-1.8, 5.39, 11.89], [-3.59, 3.59, 11.89], [-3.59, 3.59, 14.43], [-1.8, 5.39, 14.43], [-1.8, 5.39, 16.97], [-3.59, 3.59, 16.97], [-3.59, 3.59, 19.51], [-1.8, 5.39, 19.51], [-1.8, 5.39, 22.06], [-3.62, 3.57, 22.08], [-3.57, 3.64, 24.53], [-1.81, 5.4, 24.66], [-1.79, 8.99, 6.94], [-3.59, 7.19, 6.76], [-3.58, 7.19, 9.3], [-1.8, 8.98, 9.37], [-1.8, 8.98, 11.89], [-3.59, 7.19, 11.89], [-3.59, 7.19, 14.43], [-1.8, 8.98, 14.43], [-1.8, 8.98, 16.97], [-3.59, 7.19, 16.97], [-3.59, 7.19, 19.51], [-1.8, 8.98, 19.51], [-1.8, 8.99, 21.88], [-3.55, 7.2, 22.09], [-3.62, 7.11, 24.56], [-1.71, 8.94, 25.25], [-5.39, 5.39, 6.94], [-3.59, 10.78, 6.76], [-7.18, 3.6, 9.3], [-5.39, 5.39, 9.37], [-5.39, 5.39, 11.89], [0.0, 0.0, 11.89], [0.0, 0.0, 14.43], [-5.39, 5.39, 14.43], [-5.39, 5.39, 16.97], [0.0, 0.0, 16.97], [0.0, 0.0, 19.51], [-5.39, 5.39, 19.51], [-5.4, 5.39, 22.04], [-3.57, 10.75, 22.06], [-0.07, 0.05, 24.52], [-5.44, 5.34, 24.52], [1.8, 5.39, 6.94], [0.0, 3.59, 6.76], [0.01, 3.6, 9.3], [1.8, 5.39, 9.37], [1.8, 5.39, 11.89], [-0.0, 3.59, 11.89], [-0.0, 3.59, 14.43], [1.8, 5.39, 14.43], [1.8, 5.39, 16.97], [-0.0, 3.59, 16.97], [-0.0, 3.59, 19.51], [1.8, 5.39, 19.51], [1.81, 5.38, 22.03], [-0.01, 3.6, 22.04], [0.01, 3.62, 24.51], [1.86, 5.39, 24.47], [-1.79, 1.8, 6.94], [0.0, 7.19, 6.76], [0.01, 7.19, 9.3], [-1.8, 1.79, 9.37], [-1.8, 1.8, 11.89], [-0.0, 7.19, 11.89], [-0.0, 7.19, 14.43], [-1.8, 1.8, 14.43], [-1.8, 1.8, 16.97], [-0.0, 7.19, 16.97], [-0.0, 7.19, 19.51], [-1.8, 1.8, 19.51], [-1.8, 1.8, 22.03], [-0.04, 7.22, 22.08], [0.05, 7.15, 24.52], [-1.81, 1.83, 24.54], [-3.35, 8.76, 49.24], [-6.65, 4.66, 49.24], [-1.2, 8.61, 48.91], [2.5, 6.85, 48.9], [-2.53, 1.38, 48.76], [0.71, 5.45, 48.77], [-3.82, 9.95, 47.01], [0.19, 2.3, 47.02], [0.23, 4.52, 46.62], [-1.59, 0.93, 46.62], [-4.75, 8.05, 46.24], [0.28, 6.73, 46.24], [-0.63, 0.41, 44.68], [-2.03, 8.92, 44.69], [-0.19, 5.75, 44.28], [-1.99, 2.16, 44.28], [2.04, 5.71, 43.88], [-0.16, 7.98, 43.88], [-1.05, 1.66, 42.31], [-2.45, 10.18, 42.32], [-0.61, 7.01, 41.91], [-4.21, 8.8, 41.91], [1.62, 6.97, 41.51], [-0.58, 9.23, 41.51], [-1.47, 2.92, 39.95], [-6.46, 4.24, 39.95], [-1.03, 8.27, 39.54], [2.56, 6.47, 39.55], [1.2, 8.22, 39.14], [0.8, 5.1, 39.14], [-3.68, 9.56, 37.58], [0.31, 1.91, 37.58], [0.35, 4.13, 37.17], [2.14, 7.72, 37.18], [-2.81, 2.29, 36.77], [0.38, 6.36, 36.77], [3.09, 7.23, 35.21], [-0.11, 3.16, 35.21], [-0.07, 5.39, 34.8], [-1.87, 1.79, 34.81], [2.16, 5.34, 34.4], [-0.04, 7.61, 34.4], [-0.93, 1.3, 32.84], [-2.32, 9.81, 32.84], [-0.49, 6.64, 32.43], [-4.08, 8.44, 32.44], [1.75, 6.59, 32.05], [-0.46, 8.85, 32.04], [-1.32, 2.53, 30.5], [-6.34, 3.85, 30.48], [-0.91, 7.87, 30.07], [2.71, 6.06, 30.11], [1.34, 7.83, 29.73], [0.93, 4.69, 29.74], [-3.56, 9.21, 28.0], [0.4, 1.55, 27.98], [-1.28, 9.15, 27.69], [2.22, 7.33, 27.85], [-2.68, 1.84, 27.52], [0.58, 5.92, 27.52], [-1.56, 3.37, 49.24], [-1.26, 6.46, 49.24], [0.6, 3.22, 48.91], [-2.89, 5.05, 48.9], [-4.33, 6.77, 48.76], [-4.68, 3.66, 48.77], [-2.02, 4.55, 47.01], [-1.6, 7.69, 47.02], [-5.17, 2.73, 46.62], [-3.38, 6.32, 46.62], [-2.95, 2.65, 46.24], [-5.11, 4.93, 46.24], [-2.43, 5.8, 44.68], [-0.23, 3.53, 44.69], [-5.59, 3.96, 44.28], [-3.79, 7.55, 44.28], [-3.35, 3.91, 43.88], [-5.55, 6.18, 43.88], [-2.84, 7.05, 42.31], [-0.65, 4.78, 42.32], [-6.0, 5.21, 41.91], [-2.41, 3.41, 41.91], [-3.77, 5.17, 41.51], [1.22, 3.84, 41.51], [-3.26, 8.31, 39.95], [-1.07, 6.04, 39.95], [0.77, 2.88, 39.54], [-2.83, 4.67, 39.55], [-4.19, 6.42, 39.14], [-4.59, 3.3, 39.14], [-1.88, 4.17, 37.58], [-1.49, 7.3, 37.58], [-1.45, 9.52, 37.17], [-3.25, 5.93, 37.18], [-4.61, 7.68, 36.77], [-5.01, 4.56, 36.77], [-2.3, 5.43, 35.21], [-1.9, 8.55, 35.21], [-5.46, 3.59, 34.8], [-3.67, 7.18, 34.81], [-3.23, 3.55, 34.4], [-5.43, 5.82, 34.4], [-2.72, 6.69, 32.84], [-0.53, 4.42, 32.84], [-5.88, 4.85, 32.43], [-2.29, 3.05, 32.44], [-3.64, 4.79, 32.03], [1.34, 3.46, 32.04], [-3.12, 7.92, 30.48], [-0.95, 5.65, 30.49], [0.9, 2.45, 30.11], [-2.68, 4.26, 30.09], [-4.04, 6.03, 29.71], [-4.47, 2.89, 29.67], [-1.73, 3.81, 27.99], [-1.37, 6.91, 28.0], [0.53, 3.77, 27.85], [-3.16, 5.54, 27.81], [-4.51, 7.25, 27.49], [-4.81, 4.17, 27.54]], "relaxed_positions_A": [[-1.79, 5.39, 6.94], [-3.59, 3.59, 6.76], [-3.58, 3.6, 9.3], [-1.8, 5.39, 9.37], [-1.8, 5.39, 11.89], [-3.59, 3.59, 11.89], [-3.59, 3.59, 14.43], [-1.8, 5.39, 14.43], [-1.8, 5.39, 16.97], [-3.59, 3.59, 16.97], [-3.59, 3.59, 19.51], [-1.8, 5.39, 19.51], [-1.79, 5.39, 22.09], [-3.62, 3.56, 22.06], [-3.56, 3.62, 24.56], [-1.78, 5.38, 24.58], [-1.79, 8.99, 6.94], [-3.59, 7.19, 6.76], [-3.58, 7.19, 9.3], [-1.8, 8.98, 9.37], [-1.8, 8.98, 11.89], [-3.59, 7.19, 11.89], [-3.59, 7.19, 14.43], [-1.8, 8.98, 14.43], [-1.8, 8.98, 16.97], [-3.59, 7.19, 16.97], [-3.59, 7.19, 19.51], [-1.8, 8.98, 19.51], [-1.79, 8.97, 21.9], [-3.54, 7.19, 22.07], [-3.62, 7.09, 24.69], [-1.71, 8.93, 25.26], [-5.39, 5.39, 6.94], [-3.59, 10.78, 6.76], [-7.18, 3.6, 9.3], [-5.39, 5.39, 9.37], [-5.39, 5.39, 11.89], [0.0, 0.0, 11.89], [0.0, 0.0, 14.43], [-5.39, 5.39, 14.43], [-5.39, 5.39, 16.97], [0.0, 0.0, 16.97], [0.0, 0.0, 19.51], [-5.39, 5.39, 19.51], [-5.38, 5.38, 22.05], [-3.56, 10.75, 22.03], [-0.03, 0.01, 24.52], [-5.43, 5.31, 24.52], [1.8, 5.39, 6.94], [0.0, 3.59, 6.76], [0.01, 3.6, 9.3], [1.8, 5.39, 9.37], [1.8, 5.39, 11.89], [0.0, 3.59, 11.89], [0.0, 3.59, 14.43], [1.8, 5.39, 14.43], [1.8, 5.39, 16.97], [0.0, 3.59, 16.97], [0.0, 3.59, 19.51], [1.8, 5.39, 19.51], [1.83, 5.37, 22.02], [0.0, 3.59, 22.01], [0.03, 3.61, 24.45], [1.88, 5.38, 24.43], [-1.79, 1.8, 6.94], [0.0, 7.19, 6.76], [0.01, 7.19, 9.3], [-1.8, 1.79, 9.37], [-1.8, 1.8, 11.89], [0.0, 7.19, 11.89], [0.0, 7.19, 14.43], [-1.8, 1.8, 14.43], [-1.8, 1.8, 16.97], [0.0, 7.19, 16.97], [0.0, 7.19, 19.51], [-1.8, 1.8, 19.51], [-1.8, 1.8, 22.05], [-0.02, 7.22, 22.07], [0.07, 7.13, 24.57], [-1.78, 1.82, 24.54], [-3.36, 8.73, 49.31], [-6.66, 4.64, 49.31], [-1.21, 8.59, 48.98], [2.49, 6.83, 48.97], [-2.54, 1.35, 48.84], [0.7, 5.43, 48.84], [-3.83, 9.92, 47.08], [0.19, 2.27, 47.09], [0.22, 4.5, 46.69], [-1.6, 0.9, 46.69], [-4.76, 8.02, 46.31], [0.27, 6.7, 46.31], [-0.64, 0.38, 44.76], [-2.04, 8.9, 44.76], [-0.2, 5.73, 44.35], [-2.0, 2.13, 44.36], [2.03, 5.69, 43.95], [-0.17, 7.96, 43.95], [-1.06, 1.64, 42.39], [-2.45, 10.15, 42.39], [-0.62, 6.99, 41.98], [-4.22, 8.78, 41.99], [1.61, 6.94, 41.58], [-0.59, 9.21, 41.58], [-1.48, 2.89, 40.02], [-6.47, 4.22, 40.02], [-1.04, 8.24, 39.61], [2.55, 6.44, 39.62], [1.19, 8.2, 39.21], [0.79, 5.08, 39.21], [-3.69, 9.54, 37.65], [0.3, 1.88, 37.65], [0.34, 4.11, 37.24], [2.13, 7.7, 37.25], [-2.82, 2.27, 36.84], [0.37, 6.33, 36.84], [3.08, 7.2, 35.28], [-0.12, 3.14, 35.28], [-0.08, 5.36, 34.88], [-1.88, 1.77, 34.88], [2.15, 5.32, 34.47], [-0.05, 7.59, 34.47], [-0.93, 1.27, 32.91], [-2.33, 9.79, 32.91], [-0.5, 6.62, 32.51], [-4.09, 8.41, 32.51], [1.74, 6.57, 32.11], [-0.46, 8.83, 32.11], [-1.34, 2.54, 30.56], [-6.36, 3.86, 30.53], [-0.92, 7.87, 30.12], [2.7, 6.07, 30.14], [1.31, 7.84, 29.79], [0.93, 4.7, 29.77], [-3.58, 9.23, 28.05], [0.38, 1.59, 28.04], [-1.29, 9.18, 27.73], [2.19, 7.36, 27.87], [-2.7, 1.87, 27.6], [0.56, 5.97, 27.51], [-1.57, 3.34, 49.31], [-1.27, 6.43, 49.31], [0.59, 3.2, 48.98], [-2.9, 5.03, 48.97], [-4.34, 6.75, 48.84], [-4.69, 3.63, 48.84], [-2.03, 4.53, 47.08], [-1.61, 7.66, 47.09], [-5.18, 2.7, 46.69], [-3.39, 6.29, 46.69], [-2.96, 2.63, 46.31], [-5.12, 4.91, 46.31], [-2.43, 5.77, 44.76], [-0.24, 3.51, 44.76], [-5.59, 3.93, 44.35], [-3.8, 7.53, 44.36], [-3.36, 3.89, 43.95], [-5.56, 6.16, 43.95], [-2.85, 7.03, 42.39], [-0.66, 4.76, 42.39], [-6.01, 5.19, 41.98], [-2.42, 3.39, 41.99], [-3.78, 5.15, 41.58], [1.21, 3.82, 41.58], [-3.27, 8.29, 40.02], [-1.08, 6.02, 40.02], [0.76, 2.85, 39.61], [-2.84, 4.65, 39.62], [-4.2, 6.4, 39.21], [-4.6, 3.28, 39.21], [-1.89, 4.15, 37.65], [-1.5, 7.27, 37.65], [-1.46, 9.5, 37.24], [-3.26, 5.9, 37.25], [-4.62, 7.66, 36.84], [-5.02, 4.54, 36.84], [-2.31, 5.41, 35.28], [-1.91, 8.53, 35.28], [-5.47, 3.57, 34.88], [-3.67, 7.16, 34.88], [-3.24, 3.52, 34.47], [-5.44, 5.79, 34.47], [-2.73, 6.66, 32.91], [-0.54, 4.4, 32.91], [-5.89, 4.82, 32.51], [-2.3, 3.02, 32.51], [-3.66, 4.77, 32.1], [1.34, 3.44, 32.11], [-3.15, 7.93, 30.54], [-0.96, 5.65, 30.54], [0.87, 2.47, 30.15], [-2.7, 4.26, 30.14], [-4.09, 6.04, 29.76], [-4.48, 2.92, 29.74], [-1.74, 3.87, 28.03], [-1.4, 6.94, 28.06], [0.51, 3.81, 27.87], [-3.21, 5.57, 27.86], [-4.51, 7.27, 27.45], [-4.81, 4.2, 27.61]], "largest_force_eV_per_A": 0.067}, "notes_on_the_results": {"warnings": ["Alone, the slab of FeP₂ has states deep in its gap, as a face that isn't fully reconstructed does. Its bare levels, the dipole and the work may therefore be far from a real surface's, and so may the line-up where the crystals hardly bond.", "The joined cell has next to no gap in r²SCAN, so the offsets depend on how the states there are filled."]}, "run_times": ["structure search with the learned potential PET-MAD and D3 (200 atoms): 222 s on 16 vCPUs (Intel Xeon).", "r²SCAN+rVV10 potentials and edges of a bulk crystal in our DFT code, 2 runs (2 to 6 atoms): 7 s each on 16 vCPUs (AMD EPYC).", "HSE06 band edges of a bulk crystal in our DFT code, 2 runs (2 to 6 atoms): 4 to 6 s each on 16 vCPUs (AMD EPYC).", "r²SCAN+rVV10 relaxation of a slab in our DFT code, 3 runs (80 to 200 atoms): 23 to 345 s each on 16 vCPUs (AMD EPYC, Intel Xeon).", "r²SCAN+rVV10 single point of a slab in our DFT code, 3 runs (80 to 200 atoms): 54 to 432 s each on 16 vCPUs (AMD EPYC)."]}